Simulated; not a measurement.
{"series": "Adsorption of BCl3 on wurtzite ZnO(10-10)", "what_changes": "how the surface is ended", "about": "These values are gathered from the members' own records, and the series may have further members that aren't given here. A pair of members is compared in the methods that have both. The methods disagree on it if two put it in opposite orders, each by more than any stated margin, and it's otherwise too close to tell if one is within that margin. Signs are counted likewise. A percentage is null where the mean size is within the margin. Agreement between methods doesn't show that they're right.", "quantities": [{"quantity": "adsorption energy, in eV", "methods_and_checks": ["Plane-wave PAW DFT, with one adsorbate in a periodic slab's cell. A learned potential proposed the poses, r²SCAN+rVV10 relaxed the best, and the other functionals took its lowest structure, which they relaxed again on metals and left as it was elsewhere, so another form may be lower in them. Each value is for the lowest structure found in which the adsorbate stays whole, counted from the clean slab and the free adsorbate, and is negative for binding. A member that reacted in every start, or in effect in its lowest structure, is missing. Reactions weren't searched for and no barrier was calculated, so a member with no remark on a lower product may be only metastable too. Members can also differ in their cell, as each one's coverage shows, and unlike surfaces in their slab's thickness and in how fully they're ended."], "members": [{"member": "bare wurtzite ZnO(10-10)", "note": "0.7 per nm²; B bonded to the surface's O at 1.41 Å; the search also met a lower product of a reaction, at -2.99 eV in r²SCAN+rVV10; its class is unchecked against measurements", "r²SCAN+rVV10": -2.63, "rev-vdW-DF2": -2.3, "RPBE-D3": -2.27, "HSE06-D3": -2.77, "ωB97M-V": -2.78}, {"member": "fluorinated wurtzite ZnO(10-10), with 11.9 F per nm²", "note": "0.7 per nm²; B bonded to the surface's F at 1.40 Å, with 1 Zn–F bond of the slab opened; counted from a metastable form of the clean slab; the search also met a lower product of a reaction, at -2.02 eV in r²SCAN+rVV10; its class is unchecked against measurements", "r²SCAN+rVV10": -1.12, "rev-vdW-DF2": -0.81, "RPBE-D3": -0.58, "HSE06-D3": -1.05, "ωB97M-V": -1.05}, {"member": "hydroxylated wurtzite ZnO(10-10), with 3.0 terminal OH, 3.0 bridging OH and 3.0 H₂O per nm²", "note": "0.7 per nm²; B bonded to the surface's O at 1.42 Å, hydrogen-bonded, with 1 O–H bond of the slab opened; the search also met a lower product of a reaction, at -1.99 eV in r²SCAN+rVV10; its class is unchecked against measurements", "r²SCAN+rVV10": -1.92, "rev-vdW-DF2": -1.63, "RPBE-D3": -1.56, "HSE06-D3": -1.98, "ωB97M-V": -1.96}], "agreement": {"margin": 0.05, "all methods": {"on_each_member's_sign": {"agree": 3, "disagree": 0}, "on_each_pair's_order": {"agree": 3, "disagree": 0}}, "rev-vdW-DF2 against r²SCAN+rVV10": {"on_each_member's_sign": {"agree": 3, "disagree": 0}, "on_each_pair's_order": {"agree": 3, "disagree": 0}, "mean_difference": 0.31, "mean_absolute_difference_as_percent_of_the_mean_size": 16.4, "mean_absolute_difference_in_changes_between_members_as_percent_of_their_mean_size": 2.6}, "RPBE-D3 against r²SCAN+rVV10": {"on_each_member's_sign": {"agree": 3, "disagree": 0}, "on_each_pair's_order": {"agree": 3, "disagree": 0}, "mean_difference": 0.42, "mean_absolute_difference_as_percent_of_the_mean_size": 22.2, "mean_absolute_difference_in_changes_between_members_as_percent_of_their_mean_size": 11.9}, "HSE06-D3 against r²SCAN+rVV10": {"on_each_member's_sign": {"agree": 3, "disagree": 0}, "on_each_pair's_order": {"agree": 3, "disagree": 0}, "mean_difference": -0.0433, "mean_absolute_difference_as_percent_of_the_mean_size": 4.8, "mean_absolute_difference_in_changes_between_members_as_percent_of_their_mean_size": 13.9}, "ωB97M-V against r²SCAN+rVV10": {"on_each_member's_sign": {"agree": 3, "disagree": 0}, "on_each_pair's_order": {"agree": 3, "disagree": 0}, "mean_difference": -0.04, "mean_absolute_difference_as_percent_of_the_mean_size": 4.6, "mean_absolute_difference_in_changes_between_members_as_percent_of_their_mean_size": 14.6}}}]}